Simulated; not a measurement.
{"formula": "BaLaF6", "space_group": "P-1", "property": "orbital make-up of the electronic states", "method": {"name": "r²SCAN, with Löwdin's projections of the states", "program": "our DFT code", "known_error": "In our tests on 61 crystals, our DFT code and VASP agreed within 0.05 eV on a centre and 1 point on a share nine times in ten, but another choice of orbitals often changes a share by 10 to 60% of itself, and typically moves a centre by 0.1 eV, or by 0.3 for an early metal's d and 0.7 for a metal's p."}, "notes": ["Our DFT code projects the states on free atoms' orbitals, made orthogonal by Löwdin's method, and our own script averages over energy, so counts and shares are approximate.", "A shell's centre is the mean energy of the middle 80% of its filled states, over all its element's atoms, and its marks are the means around their 10% and 90% points. Its count includes its share of the bonds, so a formally empty shell has one too.", "What a shell has below the lowest energy that is counted, as in the 2s bands of N, O and F, is left out, so its count can be short.", "Energies are from the valence-band top, and states are counted down to −12 eV, or −17 for Ba 5p. A shell may have gaps between its marks, so its centre is a mean and needn't be a level. Weight in a distant band can pull a mark far out, and the centre too.", "The shares of the highest filled and the lowest empty state are means over any states that are degenerate with them. Those within 0.3 eV can differ, since a flatter band nearby can outweigh that state.", "The rest of the states lies in shells that aren't named, such as most elements' outer s, or in no orbital, as between the atoms. Most metals' empty p shells aren't projected on, so their neighbours' counts and shares take in part of that weight.", "The empty d shell of Ba is projected on for the shares, and not for the counts.", "The d shells of Ba and La are wide enough to take in part of the neighbours' states, so their weight in the filled states can be too high.", "The f shell of La is empty in the free atom, so its count is mixed in from other states, and its weight in the filled states depends much on the projection.", "These states are calculated without spin–orbit coupling, which would split Ba 5p.", "The remaining notes are on the crystal's structure and ground state.", "Where the moments lie on non-metals, the gap in r²SCAN can be far narrower than a hybrid functional's.", "r²SCAN can choose the wrong magnetic order, or give one to a crystal that really has none."], "caution": "The crystal's structure or ground state is in some doubt; see the notes after the results.", "values": {"filled_shells": {"Ba 5p": {"electrons_per_atom": 5.9, "centre_eV": -8.24, "lower_mark_eV": -8.4, "upper_mark_eV": -6.8}, "La 5d": {"electrons_per_atom": 0.9, "centre_eV": -1.87, "lower_mark_eV": -2.9, "upper_mark_eV": -0.9}, "La 4f": {"electrons_per_atom": 0.2, "centre_eV": -1.09, "lower_mark_eV": -2.2, "upper_mark_eV": -0.4}, "F 2p": {"electrons_per_atom": 5.5, "centre_eV": -1.24, "lower_mark_eV": -2.8, "upper_mark_eV": -0.3}}, "shares_within_0.3_eV_of_the_valence_band_top_percent": {"F 2p": 96, "the rest": 3}, "shares_within_0.3_eV_of_the_conduction_band_bottom_percent": {"F 2p": 96, "Ba 5d": 1, "the rest": 2}, "shares_of_the_highest_filled_state_percent": {"F 2p": 98, "the rest": 2}, "shares_of_the_lowest_empty_state_percent": {"F 2p": 95, "Ba 5d": 2, "the rest": 2}, "other_spins_edge_below_the_valence_band_top_eV": 0.05, "other_spins_edge_above_the_conduction_band_bottom_eV": 5.81, "top_and_bottom_have_opposite_spins": false}, "structure": {"cell": {"a": 7.652, "b": 8.663, "c": 8.643, "alpha": 104.46, "beta": 111.3, "gamma": 92.99}, "sites": [["Ba", "2i", 0.1729, 0.4302, 0.236], ["Ba", "2i", 0.3012, 0.3194, 0.7606], ["La", "2i", 0.2194, 0.9057, 0.249], ["La", "2i", 0.3436, 0.7997, 0.7664], ["F", "1a", 0, 0, 0], ["F", "1f", 0.5, 0, 0.5], ["F", "2i", 0.0382, 0.3322, 0.8906], ["F", "2i", 0.1187, 0.1576, 0.4102], ["F", "2i", -0.0993, -0.0141, 0.2874], ["F", "2i", 0.1305, 0.5569, 0.68], ["F", "2i", 0.1969, 0.7736, 0.4648], ["F", "2i", 0.1388, 0.8071, 0.9321], ["F", "2i", 0.4194, 0.5116, 0.5687], ["F", "2i", 0.3526, 0.1705, 0.2479], ["F", "2i", 0.4878, 0.0788, 0.873], ["F", "2i", 0.3544, 0.6748, 0.2109], ["F", "2i", 0.4803, 0.3792, 0.0947]], "relaxed_in": "r²SCAN", "starting_structure": "a guess, made by putting other elements into another crystal's structure, and relaxing or resizing it with learned potentials"}, "ground_state": {"method": "r²SCAN", "program": "our DFT code", "energy_above_hull_meV_per_atom": 65, "magnetic_order": "ferromagnetic", "kind_of_order_is_decided_in_this_method": false}, "notes_on_the_results": {"notes": ["The highest energy at which Ba 5p holds most of the states is −8.02 eV, and the next band begins 3.25 eV above that.", "The remaining notes are on the crystal's structure and ground state.", "The crystal's relaxation moved far from the starting structure.", "The magnetic order is undecided, since the lowest states are too close to rank with confidence."]}, "run_times": {"this_property": ["Our DFT code, r²SCAN single point with density of states, 2 runs (32 atoms, 48 k-points, 448-point k-mesh for the density of states, spin-polarised): 3.4 to 5.0 min each on 16 vCPUs (AMD EPYC).", "Of these, the runs added for the analysis of the shells (methods run: r²SCAN) used 54 vCPU-minutes.", "Of these, the runs added for the analysis of the band edges (methods run: r²SCAN) used 81 vCPU-minutes.", "A calculation may also rest on runs that weren't added for it."]}}